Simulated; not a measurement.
{"material": "Fm-3m GeTe(110) on C2/c LiTa₃O₈(110)", "family": "junctions of semiconductors and insulators", "design": {"substrate": "LiTa3O8", "film": "GeTe Fm-3m", "fit": 1}, "method": "One abrupt interface between two stoichiometric slabs in vacuum, at 0 K, with the film strained to the substrate. Indices are on the axes of each space group's standard setting. Each crystal was relaxed beforehand in r²SCAN+rVV10 in VASP. The learned potential PET-MAD ranked its faces and endings, and with D3 chose the arrangement, and but for magnetic metals and some other magnets set the film's thinning and inner displacements and each slab's far face, which DFT holds as they are. r²SCAN+rVV10 in our DFT code (PAW, 480 eV, dipole correction) relaxed up to 6 Å on each side of the interface, and the same atoms of each slab alone, for up to three pairs of endings. The values are those of the pair with the highest work of separation less the cost of its two cuts, which is the potential's less what the bare slabs gain in DFT. Band edges are those of the unstrained bulk crystals in HSE06, plus any spin–orbit shift from r²SCAN in VASP, lined up by the atoms' potentials in each slab's middle, and followed to the interface along any field there.", "check_against_measurements": {"summary": "The valence offsets were compared with published measurements on 103 pairs, whatever face was measured, and the conduction offsets on 40, many of them derived from measured gaps. They were 0.91 and 0.93 eV off (root mean square). Half of the valence offsets were within 0.38 eV, but 19 missed by over 1 eV, and the worst by 3.9 eV. Sorted afterwards, those with a face that is said to be made neutral by a partly filled plane, or with a warning of a field, did no better than predicting no change, and those with a gap of over 6 eV were about 1.2 eV off. The work and the dipole are unchecked. About a fifth of the library was added after this comparison: most of its magnets, ordered alloys and semimetals, every crystal of over 24 atoms, and those with Pr, Nd or a noble gas.", "properties": {"valence offset": {"bar": "missed, with a mean error in a change of 0.92 eV, against a bar of 0.35 and 1.76 for predicting no change", "least_change_taken_as_resolved": "0.95 eV"}, "conduction offset": {"bar": "missed, with a mean error in a change of 0.70 eV, against a bar of 0.35 and 1.42 for predicting no change", "least_change_taken_as_resolved": "0.95 eV"}}}, "known_limit": "Our DFT code often warns that a k-mesh, which is shifted off Γ, lacks the crystal's symmetry. For 107 bulk crystals with that warning, the HSE06 gaps were within 0.1 eV of VASP's. Its effect on the slabs is untested.", "warnings": ["Spin–orbit coupling may close or invert GeTe's gap, which these edges don't allow for, so they may be out by a few tenths of an eV.", "Nothing tests how far the two crystals would react in time, or whether this interface could be grown. Other faces, endings or oxygen contents can give very different values."], "caution": "Some of these results are doubtful; see the notes after them.", "substrate": {"formula": "LiTa3O8", "space_group": "C2/c", "lattice_lengths_A": [9.385, 11.5, 5.027], "face": "(110)", "cells_in_the_ending": 1, "outer_planes_before_relaxing": "O, O at 1.3 Å, LiTaO at 1.8 Å, O at 2.1 Å (the cut goes through a plane of O₂, and leaves it partly filled, with O)", "on_the_relaxed_bare_face": "each element's outermost atom lies at a depth of 0.0 Å for O, 1.6 Å for Ta and 2.2 Å for Li", "hse06_gap_eV": 4.91, "r2scan_rvv10_gap_without_spin_orbit_coupling_eV": 3.9, "spin_orbit_coupling_included": true, "bare_ionisation_energy_eV": 9.98, "bare_electron_affinity_eV": 5.07}, "film": {"formula": "GeTe", "space_group": "Fm-3m", "lattice_lengths_A": [5.945, 5.945, 5.945], "face": "(110)", "cells_in_the_ending": 1, "outer_planes_before_relaxing": "GeTe, GeTe at 2.1 Å", "on_the_relaxed_bare_face": "each element's outermost atom lies at a depth of 0.0 Å for Te and 0.3 Å for Ge", "note": "The lattice lengths are the unstrained crystal's, and the bare levels the strained film's.", "hse06_gap_eV": 0.28, "r2scan_rvv10_gap_without_spin_orbit_coupling_eV": 0.12, "spin_orbit_coupling_included": true, "bare_ionisation_energy_eV": 4.53, "bare_electron_affinity_eV": 4.25}, "fit": "3 cells of GeTe(110) on 2 of LiTa₃O₈(110), with [1-1-2] along [1-10], in 74.6 Å² and 210 atoms; the film is strained by +2.0% and −2.4% in the plane and +0.4% along its normal", "values": {"valence_offset_eV": 4.83, "conduction_offset_eV": 0.2, "work_of_separation_J_per_m2": 0.28, "shortest_distance_across_A": 2.01, "interface_dipole_eV": -0.61, "alignment": "staggered (type II), with the lower conduction edge in LiTa₃O₈ and the higher valence edge in GeTe"}, "standard_errors": {"valence_offset_eV": 0.53, "conduction_offset_eV": 0.53, "interface_dipole_eV": 0.71, "shortest_distance_across_A": 0.23}, "definitions": {"valence_offset_eV": "The film's valence edge less the substrate's.", "conduction_offset_eV": "The film's conduction edge less the substrate's.", "work_of_separation_J_per_m2": "The energy to part the interface into two relaxed slabs, with the film still strained.", "shortest_distance_across_A": "The shortest distance between an atom of the substrate and one of the film.", "interface_dipole_eV": "How far joining raises the film's levels against the substrate's, from where a common vacuum level puts them.", "standard_errors": "Rough allowances for tied endings, a field in a slab, charge in r²SCAN's bands or a semimetal's gap on the k-mesh. They aren't statistical, and leave out the method's own error."}, "search": ["the learned potential PET-MAD, with D3's dispersion, relaxed 32 placings of 2 pairs of endings, and has a work of separation of 0.53 J/m² for this one", "LiTa₃O₈ ends, before relaxing and in one cell of its face, in O, O at 1.3 Å, LiTaO at 1.8 Å, O at 2.1 Å (the cut goes through a plane of O₂, and leaves it partly filled, with O)", "GeTe ends, before relaxing and in one cell of its face, in GeTe, GeTe at 2.1 Å"], "other_endings": ["in the same DFT with LiTa₃O₈ ending in Li, O at 0.6 Å, O at 1.8 Å, TaO at 2.4 Å (the cut goes through a plane of O₂, and leaves it partly filled, with O), which ranks 0.01 J/m² behind: valence offset +3.84 eV, conduction offset −0.78 eV, dipole +0.74 eV and work of separation 0.27 J/m², with a bare ionisation energy of 7.63 eV for LiTa₃O₈ and Ge–O nearest across (its joined cell's furthest atom, of Li, moved 0.80 Å)", "another pair of endings ties with the first, in this ranking or in the potential's alone, so its values could have come first"], "bonding": "shortest distance across 2.01 Å (Ge–O, the film's atom first); contacts within 1.17 times their covalent radii and 0.7 Å of both atoms' shortest: Ge–O 1.3 per nm² at 2.01 Å", "structure": {"cell_A": [[-0.063, 7.421, 0.0], [-10.054, 0.0, 0.0], [0.0, 0.0, 60.48]], "symbols": "O O Ta Li O O O O Ta Ta O O O O Ta Ta O O O O Li Ta O O O O Ta Li O O O O Ta Ta O O O O Ta Ta O O O O Li Ta O O O O Ta Li O O O O Ta Ta O O O O Ta Ta O O O O Li Ta O O O O Ta Li O O O O Ta Ta O O O O Ta Ta O O O O Li Ta O O O O Ta Li O O O O Ta Ta O O O O Ta Ta O O O O Li Ta O O O O Ta Li O O O O Ta Ta O O O O Ta Ta O O O O Li Ta O O Ge Te Ge Te Ge Te Ge Te Ge Te Ge Te Ge Te Ge Te Ge Te Ge Te Ge Te Ge Te Ge Te Ge Te Ge Te Ge Te Ge Te Ge Te Ge Te Ge Te Ge Te Ge Te Ge Te Ge Te Ge Te Ge Te Ge Te Ge Te Ge Te Ge Te Ge Te Ge Te Ge Te", "substrate_atoms": 144, "positions_from_the_learned_potential_A": [[-3.47, 0.21, 7.31], [-0.64, 1.63, 8.66], [-4.04, 0.64, 8.88], [-4.16, 4.19, 9.56], [-3.21, 2.46, 9.3], [-5.08, 6.38, 9.4], [-2.41, 0.1, 10.09], [-1.02, 4.07, 10.1], [-1.56, 2.24, 10.2], [-1.48, 5.95, 10.55], [-4.97, 1.33, 11.17], [-3.21, 5.09, 11.12], [-2.41, 2.25, 12.0], [-0.64, 6.09, 12.2], [-3.98, 1.49, 12.79], [-3.97, 5.08, 12.92], [-4.74, 3.4, 12.98], [-3.15, 7.15, 13.02], [-0.56, 0.89, 13.8], [-2.39, 4.85, 13.87], [-1.45, 3.03, 14.12], [-1.49, 6.64, 14.16], [-4.9, 5.74, 14.59], [-3.2, 1.99, 14.69], [-2.21, 6.89, 15.87], [-0.51, 3.14, 15.96], [-3.91, 2.25, 16.4], [-3.96, 5.86, 16.43], [-3.02, 4.03, 16.69], [-4.79, 0.57, 16.76], [-2.25, 1.71, 17.5], [-0.68, 5.51, 17.56], [-1.4, 3.79, 17.65], [-1.45, 7.39, 17.68], [-4.76, 2.82, 18.4], [-3.07, 6.61, 18.46], [-2.27, 3.77, 19.37], [-0.52, 0.14, 19.43], [-3.9, 2.99, 20.15], [-3.94, 6.59, 20.17], [-4.66, 4.86, 20.27], [-3.03, 1.24, 20.33], [-0.49, 2.38, 21.07], [-2.32, 6.34, 21.14], [-1.38, 4.52, 21.39], [-1.37, 0.71, 21.43], [-4.84, 7.23, 21.86], [-3.13, 3.48, 21.96], [-2.08, 0.96, 23.14], [-0.44, 4.63, 23.23], [-3.85, 3.74, 23.67], [-3.9, 7.35, 23.7], [-2.96, 5.52, 23.96], [-4.72, 2.06, 24.03], [-2.2, 3.23, 24.82], [-0.6, 6.98, 24.86], [-1.36, 5.29, 24.87], [-1.3, 1.46, 24.96], [-4.71, 4.26, 25.62], [-2.9, 0.67, 25.76], [-2.12, 5.27, 26.72], [-0.33, 1.61, 26.66], [-3.81, 4.4, 27.22], [-3.72, 0.67, 27.49], [-4.37, 6.29, 27.66], [-2.87, 2.79, 27.66], [-0.26, 3.94, 28.47], [-2.09, 0.41, 28.41], [-1.18, 6.14, 28.29], [-1.24, 2.21, 28.85], [-4.61, 1.31, 29.13], [-1.92, 2.42, 30.44], [-8.5, 0.21, 7.31], [-5.67, 1.63, 8.66], [-9.07, 0.64, 8.88], [-9.19, 4.19, 9.56], [-8.23, 2.46, 9.3], [-10.1, 6.38, 9.4], [-7.43, 0.1, 10.09], [-6.04, 4.07, 10.1], [-6.59, 2.24, 10.2], [-6.51, 5.95, 10.55], [-10.0, 1.33, 11.17], [-8.24, 5.09, 11.12], [-7.43, 2.25, 12.0], [-5.67, 6.09, 12.2], [-9.01, 1.49, 12.79], [-9.0, 5.08, 12.92], [-9.76, 3.4, 12.98], [-8.18, 7.15, 13.02], [-5.58, 0.89, 13.8], [-7.41, 4.85, 13.87], [-6.47, 3.03, 14.12], [-6.52, 6.64, 14.16], [-9.93, 5.74, 14.59], [-8.22, 1.99, 14.69], [-7.24, 6.89, 15.87], [-5.53, 3.14, 15.96], [-8.94, 2.25, 16.4], [-8.99, 5.86, 16.43], [-8.05, 4.03, 16.69], [-9.81, 0.57, 16.76], [-7.27, 1.71, 17.5], [-5.71, 5.51, 17.56], [-6.43, 3.79, 17.65], [-6.47, 7.39, 17.68], [-9.79, 2.82, 18.4], [-8.1, 6.61, 18.46], [-7.3, 3.77, 19.37], [-5.55, 0.14, 19.43], [-8.92, 2.99, 20.15], [-8.97, 6.59, 20.17], [-9.69, 4.86, 20.27], [-8.06, 1.24, 20.33], [-5.52, 2.38, 21.07], [-7.35, 6.34, 21.14], [-6.41, 4.52, 21.39], [-6.39, 0.71, 21.43], [-9.86, 7.23, 21.86], [-8.16, 3.48, 21.96], [-7.11, 0.96, 23.14], [-5.47, 4.63, 23.23], [-8.88, 3.74, 23.67], [-8.92, 7.35, 23.7], [-7.98, 5.52, 23.96], [-9.75, 2.06, 24.03], [-7.23, 3.22, 24.82], [-5.63, 6.98, 24.88], [-6.4, 5.29, 24.89], [-6.34, 1.46, 24.95], [-9.75, 4.26, 25.64], [-7.9, 0.68, 25.79], [-7.17, 5.25, 26.72], [-5.39, 1.65, 26.7], [-8.89, 4.39, 27.27], [-8.76, 0.68, 27.54], [-9.38, 6.28, 27.7], [-7.9, 2.81, 27.71], [-5.27, 3.97, 28.4], [-7.1, 0.48, 28.49], [-6.22, 6.16, 28.25], [-6.19, 2.27, 28.79], [-9.67, 1.25, 29.13], [-6.72, 2.84, 30.44], [-4.14, 2.6, 52.89], [-2.61, 4.83, 53.17], [-4.22, 6.21, 51.28], [-5.95, 3.63, 51.05], [-4.15, 2.63, 48.75], [-2.59, 4.87, 48.84], [-4.26, 6.16, 46.79], [-5.92, 3.69, 46.79], [-4.23, 2.45, 44.68], [-2.58, 4.92, 44.68], [-4.26, 6.16, 42.57], [-5.92, 3.69, 42.57], [-4.23, 2.45, 40.46], [-2.58, 4.92, 40.46], [-4.26, 6.16, 38.36], [-5.92, 3.69, 38.36], [-4.29, 2.24, 36.34], [-2.57, 4.96, 36.36], [-4.34, 6.01, 33.92], [-5.9, 3.64, 34.01], [-4.29, 2.14, 32.19], [-2.62, 4.97, 32.04], [-7.51, 5.07, 52.89], [-5.98, 7.3, 53.17], [-7.53, 1.26, 51.28], [-9.32, 6.1, 51.05], [-7.52, 5.11, 48.75], [-5.96, 7.34, 48.84], [-7.57, 1.21, 46.79], [-9.29, 6.16, 46.79], [-7.6, 4.92, 44.68], [-5.95, 7.4, 44.68], [-7.57, 1.21, 42.57], [-9.29, 6.16, 42.57], [-7.6, 4.92, 40.46], [-5.95, 7.4, 40.46], [-7.57, 1.21, 38.36], [-9.29, 6.16, 38.36], [-7.66, 4.69, 36.28], [-5.87, 0.01, 36.37], [-7.63, 1.04, 34.0], [-9.31, 6.18, 34.11], [-7.44, 4.18, 31.66], [-5.97, 7.34, 32.09], [-0.77, 0.12, 52.89], [-9.29, 2.36, 53.17], [-0.85, 3.74, 51.28], [-2.58, 1.15, 51.05], [-0.78, 0.16, 48.75], [-9.27, 2.4, 48.84], [-0.89, 3.69, 46.79], [-2.54, 1.21, 46.79], [-0.92, 7.4, 44.68], [-9.26, 2.45, 44.68], [-0.89, 3.69, 42.57], [-2.54, 1.21, 42.57], [-0.92, 7.4, 40.46], [-9.26, 2.45, 40.46], [-0.89, 3.69, 38.36], [-2.54, 1.21, 38.36], [-0.91, 7.14, 36.25], [-9.27, 2.48, 36.34], [-0.95, 3.63, 33.95], [-2.52, 1.24, 34.11], [-1.05, 7.19, 32.25], [-9.29, 2.38, 32.21]], "relaxed_positions_A": [[-3.47, 0.21, 7.31], [-0.64, 1.63, 8.66], [-4.04, 0.64, 8.88], [-4.16, 4.19, 9.56], [-3.21, 2.46, 9.3], [-5.08, 6.38, 9.4], [-2.41, 0.1, 10.09], [-1.02, 4.07, 10.1], [-1.56, 2.24, 10.2], [-1.48, 5.95, 10.55], [-4.97, 1.33, 11.17], [-3.21, 5.09, 11.12], [-2.41, 2.25, 12.0], [-0.64, 6.09, 12.2], [-3.98, 1.49, 12.79], [-3.97, 5.08, 12.92], [-4.74, 3.4, 12.98], [-3.15, 7.15, 13.02], [-0.56, 0.89, 13.8], [-2.39, 4.85, 13.87], [-1.45, 3.03, 14.12], [-1.49, 6.64, 14.16], [-4.9, 5.74, 14.59], [-3.2, 1.99, 14.69], [-2.21, 6.89, 15.87], [-0.51, 3.14, 15.96], [-3.91, 2.25, 16.4], [-3.96, 5.86, 16.43], [-3.02, 4.03, 16.69], [-4.79, 0.57, 16.76], [-2.25, 1.71, 17.5], [-0.68, 5.51, 17.56], [-1.4, 3.79, 17.65], [-1.45, 7.39, 17.68], [-4.76, 2.82, 18.4], [-3.07, 6.61, 18.46], [-2.27, 3.77, 19.37], [-0.52, 0.14, 19.43], [-3.9, 2.99, 20.15], [-3.94, 6.59, 20.17], [-4.66, 4.86, 20.27], [-3.03, 1.24, 20.33], [-0.49, 2.38, 21.07], [-2.32, 6.34, 21.14], [-1.38, 4.52, 21.39], [-1.37, 0.71, 21.43], [-4.84, 7.23, 21.86], [-3.13, 3.48, 21.96], [-2.08, 0.96, 23.14], [-0.44, 4.63, 23.23], [-3.85, 3.74, 23.67], [-3.9, 7.35, 23.7], [-2.96, 5.52, 23.96], [-4.72, 2.06, 24.03], [-2.19, 3.22, 24.8], [-0.61, 6.98, 24.85], [-1.37, 5.28, 24.9], [-1.3, 1.45, 24.99], [-4.69, 4.28, 25.64], [-2.91, 0.7, 25.77], [-2.13, 5.28, 26.71], [-0.33, 1.61, 26.65], [-3.84, 4.42, 27.28], [-3.73, 0.67, 27.53], [-4.39, 6.3, 27.69], [-2.88, 2.81, 27.69], [-0.3, 3.94, 28.48], [-2.1, 0.41, 28.42], [-1.19, 6.09, 28.41], [-1.26, 2.22, 28.87], [-4.61, 1.33, 29.13], [-1.95, 2.4, 30.45], [-8.5, 0.21, 7.31], [-5.67, 1.63, 8.66], [-9.07, 0.64, 8.88], [-9.19, 4.19, 9.56], [-8.23, 2.46, 9.3], [-10.1, 6.38, 9.4], [-7.43, 0.1, 10.09], [-6.04, 4.07, 10.1], [-6.59, 2.24, 10.2], [-6.51, 5.95, 10.55], [-10.0, 1.33, 11.17], [-8.24, 5.09, 11.12], [-7.43, 2.25, 12.0], [-5.67, 6.09, 12.2], [-9.01, 1.49, 12.79], [-9.0, 5.08, 12.92], [-9.76, 3.4, 12.98], [-8.18, 7.15, 13.02], [-5.58, 0.89, 13.8], [-7.41, 4.85, 13.87], [-6.47, 3.03, 14.12], [-6.52, 6.64, 14.16], [-9.93, 5.74, 14.59], [-8.22, 1.99, 14.69], [-7.24, 6.89, 15.87], [-5.53, 3.14, 15.96], [-8.94, 2.25, 16.4], [-8.99, 5.86, 16.43], [-8.05, 4.03, 16.69], [-9.81, 0.57, 16.76], [-7.27, 1.71, 17.5], [-5.71, 5.51, 17.56], [-6.43, 3.79, 17.65], [-6.47, 7.39, 17.68], [-9.79, 2.82, 18.4], [-8.1, 6.61, 18.46], [-7.3, 3.77, 19.37], [-5.55, 0.14, 19.43], [-8.92, 2.99, 20.15], [-8.97, 6.59, 20.17], [-9.69, 4.86, 20.27], [-8.06, 1.24, 20.33], [-5.52, 2.38, 21.07], [-7.35, 6.34, 21.14], [-6.41, 4.52, 21.39], [-6.39, 0.71, 21.43], [-9.86, 7.23, 21.86], [-8.16, 3.48, 21.96], [-7.11, 0.96, 23.14], [-5.47, 4.63, 23.23], [-8.88, 3.74, 23.67], [-8.92, 7.35, 23.7], [-7.98, 5.52, 23.96], [-9.75, 2.06, 24.03], [-7.22, 3.22, 24.8], [-5.64, 6.98, 24.87], [-6.4, 5.28, 24.92], [-6.33, 1.44, 24.99], [-9.73, 4.27, 25.65], [-7.92, 0.7, 25.8], [-7.18, 5.25, 26.71], [-5.39, 1.65, 26.69], [-8.91, 4.4, 27.31], [-8.76, 0.67, 27.58], [-9.39, 6.28, 27.73], [-7.91, 2.81, 27.74], [-5.32, 3.97, 28.39], [-7.11, 0.47, 28.5], [-6.21, 6.11, 28.39], [-6.22, 2.27, 28.84], [-9.68, 1.25, 29.14], [-6.73, 2.85, 30.47], [-4.14, 2.65, 52.86], [-2.61, 4.88, 53.14], [-4.22, 6.26, 51.25], [-5.95, 3.68, 51.02], [-4.15, 2.69, 48.73], [-2.59, 4.92, 48.81], [-4.27, 6.21, 46.77], [-5.92, 3.74, 46.77], [-4.23, 2.5, 44.66], [-2.58, 4.98, 44.66], [-4.27, 6.21, 42.55], [-5.92, 3.74, 42.55], [-4.23, 2.5, 40.44], [-2.58, 4.98, 40.44], [-4.27, 6.21, 38.33], [-5.92, 3.74, 38.33], [-4.3, 2.25, 36.36], [-2.6, 4.97, 36.32], [-4.36, 6.07, 33.83], [-5.91, 3.68, 33.97], [-4.29, 2.2, 32.21], [-2.64, 5.04, 31.89], [-7.51, 5.12, 52.86], [-5.98, 7.36, 53.14], [-7.53, 1.31, 51.25], [-9.32, 6.15, 51.02], [-7.52, 5.16, 48.73], [-5.96, 7.4, 48.81], [-7.58, 1.27, 46.77], [-9.29, 6.21, 46.77], [-7.61, 4.98, 44.66], [-5.95, 7.45, 44.66], [-7.58, 1.27, 42.55], [-9.29, 6.21, 42.55], [-7.61, 4.98, 40.44], [-5.95, 7.45, 40.44], [-7.58, 1.27, 38.33], [-9.29, 6.21, 38.33], [-7.71, 4.74, 36.32], [-5.89, 0.02, 36.31], [-7.67, 1.07, 33.99], [-9.33, 6.18, 34.1], [-7.47, 4.24, 31.72], [-6.0, 7.41, 32.07], [-0.77, 0.17, 52.86], [-9.29, 2.41, 53.14], [-0.85, 3.79, 51.25], [-2.58, 1.2, 51.02], [-0.78, 0.21, 48.73], [-9.27, 2.45, 48.81], [-0.89, 3.74, 46.77], [-2.55, 1.27, 46.77], [-0.93, 7.45, 44.66], [-9.26, 2.5, 44.66], [-0.89, 3.74, 42.55], [-2.55, 1.27, 42.55], [-0.93, 7.45, 40.44], [-9.26, 2.5, 40.44], [-0.89, 3.74, 38.33], [-2.55, 1.27, 38.33], [-0.94, 7.14, 36.25], [-9.3, 2.53, 36.28], [-0.98, 3.65, 33.91], [-2.54, 1.25, 34.11], [-1.06, 7.21, 32.27], [-9.33, 2.41, 32.18]], "largest_force_eV_per_A": 0.045}, "notes_on_the_results": {"warnings": ["LiTa₃O₈'s bare levels, and so the dipole, are those of its partly filled plane, and may be far from a real surface's. So may the line-up, where the crystals hardly bond.", "In r²SCAN's narrower gaps the two crystals' bands overlap, so charge that passes between them may make the offsets too small."]}, "run_times": ["structure search with the learned potential PET-MAD and D3 (210 atoms): 435 s on 16 vCPUs (Intel Xeon).", "r²SCAN+rVV10 potentials and edges of a bulk crystal in our DFT code, 2 runs (2 to 24 atoms): 3 to 10 s each on 16 vCPUs (AMD EPYC).", "HSE06 band edges of a bulk crystal in our DFT code (24 atoms): 12 s on 60 vCPUs (AMD EPYC).", "HSE06 band edges of a bulk crystal in our DFT code (2 atoms): 5 s on 16 vCPUs (AMD EPYC).", "r²SCAN+rVV10 relaxation of a slab in our DFT code, 5 runs (66 to 210 atoms): 117 to 1,453 s each on 16 vCPUs (Intel Xeon).", "r²SCAN+rVV10 single point of a slab in our DFT code, 5 runs (66 to 210 atoms): 52 to 758 s each on 16 vCPUs (AMD EPYC, Intel Xeon)."]}